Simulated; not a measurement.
{"formula": "TaS4At", "space_group": "P-1", "property": "orbital make-up of the electronic states", "method": {"name": "r²SCAN+rVV10, with Löwdin's projections of the states", "program": "our DFT code", "known_error": "In our tests on 61 crystals, our DFT code and VASP agreed within 0.05 eV on a centre and 1 point on a share nine times in ten, but another choice of orbitals often changes a share by 10 to 60% of itself, and typically moves a centre by 0.1 eV, or by 0.3 for an early metal's d and 0.7 for a metal's p."}, "notes": ["Our DFT code projects the states on free atoms' orbitals, made orthogonal by Löwdin's method, and our own script averages over energy, so counts and shares are approximate.", "A shell's centre is the mean energy of the middle 80% of its filled states, over all its element's atoms, and its marks are the means around their 10% and 90% points. Its count includes its share of the bonds, so a formally empty shell has one too.", "Energies are from the Fermi level, and states are counted down to −17 eV. A shell may have gaps between its marks, so its centre is a mean and needn't be a level. Weight in a distant band can pull a mark far out, and the centre too.", "Densities of states are of both spins, and are converged to about 5%, except beside narrow peaks and in dips. Those at the Fermi level are averaged over about 0.1 eV, so beside a steep edge they take in its tail.", "The rest of the states lies in shells that aren't named, such as most elements' outer s, or in no orbital, as between the atoms. Most metals' empty p shells aren't projected on, so their neighbours' counts and shares take in part of that weight.", "These states are calculated without spin–orbit coupling, which would split At 6p and Ta 5d.", "The remaining notes are on the crystal's structure and ground state.", "Nearly all the compounds of At from which the hull is built are copies of like elements' compounds, so a missing competing phase is likelier than usual.", "Spin–orbit coupling, left out unless a result names it, is strong in At. In our r²SCAN tests it raised four astatides' formation energies by 0.2 eV per At atom, lowered KAtF₄'s by as much, and narrowed the astatides' gaps by up to 0.9 eV."], "caution": "The crystal's structure or ground state is in some doubt; see the notes after the results.", "values": {"filled_shells": {"Ta 5d": {"electrons_per_atom": 3.8, "centre_eV": null, "lower_mark_eV": null, "upper_mark_eV": -1.1}, "S 3p": {"electrons_per_atom": 4.2, "centre_eV": -4.39, "lower_mark_eV": -7.4, "upper_mark_eV": -2.0}, "At 6p": {"electrons_per_atom": 5.0, "centre_eV": -2.27, "lower_mark_eV": -4.9, "upper_mark_eV": -1.0}}, "states_at_the_fermi_level_per_eV_per_atom": 0.034, "mean_states_per_eV_per_atom_in_ranges_from_the_fermi_level": {"−1.5 to 0 eV": 0.3, "−0.3 to 0 eV": 0.16, "0 to 0.3 eV": 0.038, "0 to 1.5 eV": 0.2}, "shares_at_the_fermi_level_percent": {"At 6p": 39, "Ta 5d": 36, "S 3p": 21, "the rest": 4}, "states_at_the_fermi_level_per_eV_per_atom_of_its_element": {"Ta 5d": 0.073, "S 3p": 0.01, "At 6p": 0.079}}, "structure": {"cell": {"a": 6.276, "b": 6.945, "c": 7.72, "alpha": 99.49, "beta": 103.21, "gamma": 100.92}, "sites": [["Ta", "2i", 0.25, 0.0006, 0.4996], ["S", "2i", 0.0232, 0.848, 0.6917], ["S", "2i", 0.0863, 0.296, 0.5872], ["S", "2i", 0.4126, 0.9484, 0.229], ["S", "2i", 0.4778, 0.7609, 0.6025], ["At", "2i", 0.2504, 0.474, 0.021]], "relaxed_in": "r²SCAN+rVV10", "starting_structure": "a guess, made by putting other elements into another crystal's structure, with its cell estimated from like compounds, by learned potentials and a fit to DFT's volumes"}, "ground_state": {"method": "r²SCAN+rVV10", "program": "our DFT code", "energy_above_hull_meV_per_atom": 46, "magnetic_order": "none"}, "notes_on_the_results": {"notes": ["Part of Ta 5d lies far down, among the s bands, which pull its lower mark down to −11.7 eV, and can pull its centre too, which comes out at −4.29 eV, so neither is given as a value.", "Within 1.5 eV of the Fermi level the density of states, per eV and atom and averaged over about 0.1 eV, is highest (0.83) at the upper end of that range. Within 1.5 eV of the Fermi level it is lowest (0.016) at +0.05 eV.", "The remaining notes are on the crystal's structure and ground state.", "The ground state's bands, in r²SCAN+rVV10, touch or overlap only slightly, and that functional can close a real gap."]}, "run_times": {"this_property": ["Our DFT code, r²SCAN+rVV10 single point with density of states (12 atoms, 100 k-points, 990-point k-mesh for the density of states): 1.8 min on 16 vCPUs (Intel Xeon)."]}}